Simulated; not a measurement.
{"formula": "FrBa2Nb3O10", "space_group": "P4/mmm", "property": "band gap", "method": {"name": "HSE06, without phonons or spin–orbit coupling, but for the values that name the coupling", "program": "dft", "known_error": "In our tests on 25 oxides of early transition metals to which it gave 2 to 4 eV, HSE06 missed the measured gap, mostly an edge of absorption, by 0.4 eV on average, and was usually too wide."}, "notes": ["The change that spin–orbit coupling makes to the gap is from HSE06 made self-consistent with it.", "The remaining notes are on the crystal's structure and ground state.", "Nearly all the compounds of Fr from which the hull is built are copies of like elements' compounds, so a missing competing phase is likelier than usual."], "values": {"band_gap_eV": 2.75, "gap_type": "indirect", "valence_top_at": "M", "conduction_bottom_at": "Z", "least_direct_gap_eV": 3.18, "least_direct_gap_at": "Γ", "band_gap_with_spin_orbit_eV": 2.75, "least_direct_gap_with_spin_orbit_eV": 3.12}, "structure": {"cell": {"a": 3.982, "c": 15.875}, "sites": [["Fr", "1a", 0, 0, 0], ["Ba", "2g", 0, 0, 0.3578], ["Nb", "1d", 0.5, 0.5, 0.5], ["Nb", "2h", 0.5, 0.5, 0.2126], ["O", "2e", 0, 0.5, 0.5], ["O", "2h", 0.5, 0.5, 0.1022], ["O", "2h", 0.5, 0.5, 0.3763], ["O", "4i", 0, 0.5, 0.237]], "relaxed_in": "r²SCAN", "starting_structure": "a guess, made by putting other elements into another crystal's structure, with its cell estimated from like compounds, by learned potentials and a fit to DFT's volumes"}, "ground_state": {"method": "r²SCAN", "program": "dft", "energy_above_hull_meV_per_atom": 0, "band_gap_eV": 1.87, "band_gap_with_spin_orbit_eV": 1.87, "magnetic_order": "none"}, "run_times": {"this_property": ["HSE06 single point with band energies, 2 runs (16 atoms): 12 s (18 k-points, bands at 2 k-points) and 15 s (36 k-points, bands at 4 k-points) on 16 vCPUs (AMD EPYC).", "HSE06+SOC single point with band energies (16 atoms, 18 k-points, bands at 2 k-points): 5.3 min on 32 vCPUs (AMD EPYC).", "Together these used 2.9 vCPU-hours."]}}